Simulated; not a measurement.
{"series": "Adsorption of CFx on Si(100)-(2×1), with one H on each dimer atom", "what_changes": "the number of F", "about": "These values are gathered from the members' own records, and the series may have further members that aren't given here. A pair of members is compared in the methods that have both. The methods disagree on it if two put it in opposite orders, each by more than any stated margin, and it's otherwise too close to tell if one is within that margin. Signs are counted likewise. A percentage is null where the mean size is within the margin. Agreement between methods doesn't show that they're right.", "quantities": [{"quantity": "adsorption energy, in eV", "methods_and_checks": ["Plane-wave PAW DFT, with one adsorbate in a periodic slab's cell. A learned potential proposed the poses, r²SCAN+rVV10 relaxed the best, and the other functionals took its lowest structure, which they relaxed again on metals and left as it was elsewhere, so another form may be lower in them. Each value is for the lowest structure found in which the adsorbate stays whole, counted from the clean slab and the free adsorbate, and is negative for binding. A member that reacted in every start, or in effect in its lowest structure, is missing. Reactions weren't searched for and no barrier was calculated, so a member with no remark on a lower product may be only metastable too. Members can also differ in their cell, as each one's coverage shows, and unlike surfaces in their slab's thickness and in how fully they're ended."], "members": [{"member": "CF2", "note": "0.8 per nm²; no bond to the surface; the search also met a lower product of a reaction, at -2.75 eV in r²SCAN+rVV10; its class is unchecked against measurements", "r²SCAN+rVV10": -0.2, "rev-vdW-DF2": -0.16, "RPBE-D3": -0.09, "HSE06-D3": -0.18, "ωB97M-V": -0.22}, {"member": "CF3", "note": "0.8 per nm²; C bonded to the surface's Si at 1.96 Å, with 1 Si–Si bond of the slab opened; the search also met a lower product of a reaction, at -1.66 eV in r²SCAN+rVV10; its class is unchecked against measurements", "r²SCAN+rVV10": -0.84, "rev-vdW-DF2": -0.88, "RPBE-D3": -0.74, "HSE06-D3": -0.79, "ωB97M-V": -0.97}, {"member": "CF4", "note": "0.8 per nm²; no bond to the surface; its class is unchecked against measurements", "r²SCAN+rVV10": -0.18, "rev-vdW-DF2": -0.14, "RPBE-D3": -0.09, "HSE06-D3": -0.14, "ωB97M-V": -0.2}], "agreement": {"margin": 0.05, "all methods": {"on_each_member's_sign": {"agree": 3, "disagree": 0}, "on_each_pair's_order": {"agree": 2, "disagree": 0, "too_close_to_tell": 1}}, "rev-vdW-DF2 against r²SCAN+rVV10": {"on_each_member's_sign": {"agree": 3, "disagree": 0}, "on_each_pair's_order": {"agree": 2, "disagree": 0, "too_close_to_tell": 1}, "mean_difference": 0.0133, "mean_absolute_difference_as_percent_of_the_mean_size": 9.8, "mean_absolute_difference_in_changes_between_members_as_percent_of_their_mean_size": 12.1}, "RPBE-D3 against r²SCAN+rVV10": {"on_each_member's_sign": {"agree": 3, "disagree": 0}, "on_each_pair's_order": {"agree": 2, "disagree": 0, "too_close_to_tell": 1}, "mean_difference": 0.1, "mean_absolute_difference_as_percent_of_the_mean_size": 24.6, "mean_absolute_difference_in_changes_between_members_as_percent_of_their_mean_size": 3.0}, "HSE06-D3 against r²SCAN+rVV10": {"on_each_member's_sign": {"agree": 3, "disagree": 0}, "on_each_pair's_order": {"agree": 2, "disagree": 0, "too_close_to_tell": 1}, "mean_difference": 0.0367, "mean_absolute_difference_as_percent_of_the_mean_size": 9.0, "mean_absolute_difference_in_changes_between_members_as_percent_of_their_mean_size": 4.5}, "ωB97M-V against r²SCAN+rVV10": {"on_each_member's_sign": {"agree": 3, "disagree": 0}, "on_each_pair's_order": {"agree": 2, "disagree": 0, "too_close_to_tell": 1}, "mean_difference": -0.0567, "mean_absolute_difference_as_percent_of_the_mean_size": 13.9, "mean_absolute_difference_in_changes_between_members_as_percent_of_their_mean_size": 16.7}}}]}